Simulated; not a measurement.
{"series": "Local modes of H_i–O_i in silicon, by charge", "what_changes": "the charge", "about": "These values are gathered from the members' own records, and the series may have further members that aren't given here. A pair of members is compared in the methods that have both. The methods disagree on it if two put it in opposite orders, each by more than any stated margin, and it's otherwise too close to tell if one is within that margin. Signs are counted likewise. A percentage is null where the mean size is within the margin. Agreement between methods doesn't show that they're right.", "quantities": [{"quantity": "the harmonic wavenumber of the highest local vibrational mode of the defect's light atoms and their neighbours, in cm⁻¹", "methods_and_checks": ["Plane-wave PAW DFT in VASP, by finite displacements, in cells of 64 to 224 sites. Each method relaxes the defect itself, on one fixed lattice. A mode counts as local only outside the host's phonon bands, so a defect with none may still vibrate faster than one whose mode lies in a gap between them. Another method's value is for the mode that is highest in r²SCAN, though it may not be that method's own highest. It's r²SCAN's value times their ratio, which may be from a smaller cell or fewer k-points. A small v is a vacancy. For modes of H, r²SCAN passed a check against 43 measured lines, mostly stretches, in Si, Ge, III–V and II–VI compounds and oxides. Taking the anharmonic fundamental where one is given, it was 3.3% off on average and 12% at worst, and its changes between defects in one host were 15% off, with the right sign in all 61 that were over 3%. Ten of those stretches have only a harmonic value, which was 5% too high on average. With the same anharmonic shifts, HSE06 was about 4% off (mostly too high), PBEsol 6% (mostly too low) and RPBE 3%."], "members": [{"member": "-1", "note": "In r²SCAN it lies 166% above the host's phonon bands. The light atom with the largest share is H (98%), which is nearest to Si at 1.63 Å.", "r²SCAN": 1379.0, "HSE06": 1351.0, "PBEsol": 1250.0, "RPBE": 1298.0}, {"member": "+1", "note": "In r²SCAN it lies 275% above the host's phonon bands. The light atom with the largest share is H (98%), which is nearest to Si at 1.58 Å and Si at 1.62 Å.", "r²SCAN": 1949.0, "HSE06": 1949.0, "PBEsol": 1800.0, "RPBE": 1848.0}], "agreement": {"margin": 10.0, "all methods": {"on_each_member's_sign": {"agree": 2, "disagree": 0}, "on_each_pair's_order": {"agree": 1, "disagree": 0}}, "HSE06 against r²SCAN": {"on_each_member's_sign": {"agree": 2, "disagree": 0}, "on_each_pair's_order": {"agree": 1, "disagree": 0}, "mean_difference": -14.0, "mean_absolute_difference_as_percent_of_the_mean_size": 0.8, "mean_absolute_difference_in_changes_between_members_as_percent_of_their_mean_size": 4.9}, "PBEsol against r²SCAN": {"on_each_member's_sign": {"agree": 2, "disagree": 0}, "on_each_pair's_order": {"agree": 1, "disagree": 0}, "mean_difference": -139.0, "mean_absolute_difference_as_percent_of_the_mean_size": 8.4, "mean_absolute_difference_in_changes_between_members_as_percent_of_their_mean_size": 3.5}, "RPBE against r²SCAN": {"on_each_member's_sign": {"agree": 2, "disagree": 0}, "on_each_pair's_order": {"agree": 1, "disagree": 0}, "mean_difference": -91.0, "mean_absolute_difference_as_percent_of_the_mean_size": 5.5, "mean_absolute_difference_in_changes_between_members_as_percent_of_their_mean_size": 3.5}}}]}